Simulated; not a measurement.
{"series": "Diffusion of O as an interstitial along grain boundaries of NiSi (MnP type)", "what_changes": "the boundary", "about": "These values are gathered from the members' own records, and the series may have further members that aren't given here. A pair of members is compared in the methods that have both. The methods disagree on it if two put it in opposite orders, each by more than any stated margin, and it's otherwise too close to tell if one is within that margin. Signs are counted likewise. A percentage is null where the mean size is within the margin. Agreement between methods doesn't show that they're right.", "quantities": [{"quantity": "migration barrier in the easiest direction, in eV", "methods_and_checks": ["r²SCAN forms and saddles in the DFT code, from a learned potential's search, with the other methods as single points on those structures, scaled to their own lattices. They're at 0 K, with one defect in a small periodic cell. Each migration barrier counts from the lowest state in its own cell, so a boundary that binds the mover can have a higher one than the crystal and still carry more. A migration barrier leaves out the cost of forming the defect. Antisites weren't sought beside a guest, while one of the host's own defects stands for any small group that was found with that atom less or more. Too few measurements could be compared to pass or fail our migration barriers in conducting compounds. The mean error of r²SCAN was 1.56 eV for 3 loosely measured activation energies of guests in films of TiN (205% of their size, with all of ours too high). Such measurements disagree widely, and a film may have open gaps between its grains."], "members": [{"member": "(011) twin boundary", "note": "For O as an interstitial, at the boundary: its lowest form also has Ni of the clean cell over 0.7 Å from any site, as when the guest pushes an atom aside or takes its place. Its routes don't pass that form, so its barriers assume equilibrium between the forms, and leaving it may take more.", "r²SCAN": 1.13, "PBEsol": 1.09, "RPBE": 1.01}, {"member": "(101) twin boundary", "note": "For O as an interstitial, at the boundary: its lowest form also has Ni and Si of the clean cell over 0.7 Å from any site, as when the guest pushes an atom aside or takes its place.", "r²SCAN": 1.49, "PBEsol": 1.4, "RPBE": 1.33}, {"member": "(110) twin boundary", "note": "For O as an interstitial, at the boundary: at its highest point in either direction the two sides have sheared by 0.4 Å, which one defect couldn't do to a wide boundary, so that barrier may depend on the cell's width. For O as an interstitial, at the boundary: its lowest form also has Ni of the clean cell over 0.7 Å from any site, as when the guest pushes an atom aside or takes its place. The relaxed hops of its routes don't pass that form, so its barriers assume equilibrium between the forms, and leaving it may take more.", "r²SCAN": 1.21, "PBEsol": 1.15, "RPBE": 1.02}, {"member": "(111) twin boundary", "r²SCAN": 2.08, "PBEsol": 1.68, "RPBE": 1.85}], "agreement": {"margin": 0.05, "all methods": {"on_each_member's_sign": {"agree": 4, "disagree": 0}, "on_each_pair's_order": {"agree": 5, "disagree": 0, "too_close_to_tell": 1}}, "PBEsol against r²SCAN": {"on_each_member's_sign": {"agree": 4, "disagree": 0}, "on_each_pair's_order": {"agree": 6, "disagree": 0}, "mean_difference": -0.148, "mean_absolute_difference_as_percent_of_the_mean_size": 10.0, "mean_absolute_difference_in_changes_between_members_as_percent_of_their_mean_size": 35.5}, "RPBE against r²SCAN": {"on_each_member's_sign": {"agree": 4, "disagree": 0}, "on_each_pair's_order": {"agree": 5, "disagree": 0, "too_close_to_tell": 1}, "mean_difference": -0.175, "mean_absolute_difference_as_percent_of_the_mean_size": 11.8, "mean_absolute_difference_in_changes_between_members_as_percent_of_their_mean_size": 11.5}}}, {"quantity": "segregation energy of the lowest state, in eV (negative where it's bound)", "methods_and_checks": ["r²SCAN forms and saddles in the DFT code, from a learned potential's search, with the other methods as single points on those structures, scaled to their own lattices. They're at 0 K, with one defect in a small periodic cell. Each migration barrier counts from the lowest state in its own cell, so a boundary that binds the mover can have a higher one than the crystal and still carry more. A migration barrier leaves out the cost of forming the defect. Antisites weren't sought beside a guest, while one of the host's own defects stands for any small group that was found with that atom less or more. Too few measurements could be compared to pass or fail our migration barriers in conducting compounds. The mean error of r²SCAN was 1.56 eV for 3 loosely measured activation energies of guests in films of TiN (205% of their size, with all of ours too high). Such measurements disagree widely, and a film may have open gaps between its grains."], "members": [{"member": "(011) twin boundary", "note": "For O as an interstitial, at the boundary: its lowest form also has Ni of the clean cell over 0.7 Å from any site, as when the guest pushes an atom aside or takes its place. Its routes don't pass that form, so its barriers assume equilibrium between the forms, and leaving it may take more. For O as an interstitial, in the perfect crystal: its lowest form also has Ni of the clean cell over 0.7 Å from any site, as when the guest pushes an atom aside or takes its place. Its routes don't pass that form, so its barriers assume equilibrium between the forms, and leaving it may take more.", "r²SCAN": -0.48, "PBEsol": -0.45, "RPBE": -0.43}, {"member": "(101) twin boundary", "note": "For O as an interstitial, at the boundary: its lowest form also has Ni and Si of the clean cell over 0.7 Å from any site, as when the guest pushes an atom aside or takes its place. For O as an interstitial, in the perfect crystal: its lowest form also has Ni of the clean cell over 0.7 Å from any site, as when the guest pushes an atom aside or takes its place. Its routes don't pass that form, so its barriers assume equilibrium between the forms, and leaving it may take more.", "r²SCAN": -1.93, "PBEsol": -1.74, "RPBE": -1.71}, {"member": "(110) twin boundary", "note": "For O as an interstitial, at the boundary: at its highest point in either direction the two sides have sheared by 0.4 Å, which one defect couldn't do to a wide boundary, so that barrier may depend on the cell's width. For O as an interstitial, at the boundary: its lowest form also has Ni of the clean cell over 0.7 Å from any site, as when the guest pushes an atom aside or takes its place. The relaxed hops of its routes don't pass that form, so its barriers assume equilibrium between the forms, and leaving it may take more. For O as an interstitial, in the perfect crystal: its lowest form also has Ni of the clean cell over 0.7 Å from any site, as when the guest pushes an atom aside or takes its place. Its routes don't pass that form, so its barriers assume equilibrium between the forms, and leaving it may take more.", "r²SCAN": -0.76, "PBEsol": -0.68, "RPBE": -0.64}, {"member": "(111) twin boundary", "note": "For O as an interstitial, in the perfect crystal: its lowest form also has Ni of the clean cell over 0.7 Å from any site, as when the guest pushes an atom aside or takes its place. Its routes don't pass that form, so its barriers assume equilibrium between the forms, and leaving it may take more.", "r²SCAN": -1.97, "PBEsol": -1.67, "RPBE": -1.76}], "agreement": {"margin": 0.05, "all methods": {"on_each_member's_sign": {"agree": 4, "disagree": 0}, "on_each_pair's_order": {"agree": 5, "disagree": 0, "too_close_to_tell": 1}}, "PBEsol against r²SCAN": {"on_each_member's_sign": {"agree": 4, "disagree": 0}, "on_each_pair's_order": {"agree": 5, "disagree": 0, "too_close_to_tell": 1}, "mean_difference": 0.15, "mean_absolute_difference_as_percent_of_the_mean_size": 11.7, "mean_absolute_difference_in_changes_between_members_as_percent_of_their_mean_size": 16.3}, "RPBE against r²SCAN": {"on_each_member's_sign": {"agree": 4, "disagree": 0}, "on_each_pair's_order": {"agree": 5, "disagree": 0, "too_close_to_tell": 1}, "mean_difference": 0.15, "mean_absolute_difference_as_percent_of_the_mean_size": 11.7, "mean_absolute_difference_in_changes_between_members_as_percent_of_their_mean_size": 10.6}}}, {"quantity": "migration barrier in the easiest direction less the perfect crystal's, in eV", "methods_and_checks": ["r²SCAN forms and saddles in the DFT code, from a learned potential's search, with the other methods as single points on those structures, scaled to their own lattices. They're at 0 K, with one defect in a small periodic cell. Each migration barrier counts from the lowest state in its own cell, so a boundary that binds the mover can have a higher one than the crystal and still carry more. A migration barrier leaves out the cost of forming the defect. Antisites weren't sought beside a guest, while one of the host's own defects stands for any small group that was found with that atom less or more. Too few measurements could be compared to pass or fail our migration barriers in conducting compounds. The mean error of r²SCAN was 1.56 eV for 3 loosely measured activation energies of guests in films of TiN (205% of their size, with all of ours too high). Such measurements disagree widely, and a film may have open gaps between its grains."], "members": [{"member": "(011) twin boundary", "note": "For O as an interstitial, at the boundary: its lowest form also has Ni of the clean cell over 0.7 Å from any site, as when the guest pushes an atom aside or takes its place. Its routes don't pass that form, so its barriers assume equilibrium between the forms, and leaving it may take more. For O as an interstitial, in the perfect crystal: its lowest form also has Ni of the clean cell over 0.7 Å from any site, as when the guest pushes an atom aside or takes its place. Its routes don't pass that form, so its barriers assume equilibrium between the forms, and leaving it may take more.", "r²SCAN": 0.57, "PBEsol": 0.54, "RPBE": 0.5}, {"member": "(101) twin boundary", "note": "For O as an interstitial, at the boundary: its lowest form also has Ni and Si of the clean cell over 0.7 Å from any site, as when the guest pushes an atom aside or takes its place. For O as an interstitial, in the perfect crystal: its lowest form also has Ni of the clean cell over 0.7 Å from any site, as when the guest pushes an atom aside or takes its place. Its routes don't pass that form, so its barriers assume equilibrium between the forms, and leaving it may take more.", "r²SCAN": 0.93, "PBEsol": 0.85, "RPBE": 0.82}, {"member": "(110) twin boundary", "note": "For O as an interstitial, at the boundary: at its highest point in either direction the two sides have sheared by 0.4 Å, which one defect couldn't do to a wide boundary, so that barrier may depend on the cell's width. For O as an interstitial, at the boundary: its lowest form also has Ni of the clean cell over 0.7 Å from any site, as when the guest pushes an atom aside or takes its place. The relaxed hops of its routes don't pass that form, so its barriers assume equilibrium between the forms, and leaving it may take more. For O as an interstitial, in the perfect crystal: its lowest form also has Ni of the clean cell over 0.7 Å from any site, as when the guest pushes an atom aside or takes its place. Its routes don't pass that form, so its barriers assume equilibrium between the forms, and leaving it may take more.", "r²SCAN": 0.64, "PBEsol": 0.6, "RPBE": 0.52}, {"member": "(111) twin boundary", "note": "For O as an interstitial, in the perfect crystal: its lowest form also has Ni of the clean cell over 0.7 Å from any site, as when the guest pushes an atom aside or takes its place. Its routes don't pass that form, so its barriers assume equilibrium between the forms, and leaving it may take more.", "r²SCAN": 1.51, "PBEsol": 1.13, "RPBE": 1.34}], "agreement": {"margin": 0.05, "all methods": {"on_each_member's_sign": {"agree": 4, "disagree": 0}, "on_each_pair's_order": {"agree": 5, "disagree": 0, "too_close_to_tell": 1}}, "PBEsol against r²SCAN": {"on_each_member's_sign": {"agree": 4, "disagree": 0}, "on_each_pair's_order": {"agree": 6, "disagree": 0}, "mean_difference": -0.133, "mean_absolute_difference_as_percent_of_the_mean_size": 14.5, "mean_absolute_difference_in_changes_between_members_as_percent_of_their_mean_size": 35.0}, "RPBE against r²SCAN": {"on_each_member's_sign": {"agree": 4, "disagree": 0}, "on_each_pair's_order": {"agree": 5, "disagree": 0, "too_close_to_tell": 1}, "mean_difference": -0.117, "mean_absolute_difference_as_percent_of_the_mean_size": 12.9, "mean_absolute_difference_in_changes_between_members_as_percent_of_their_mean_size": 10.0}}}, {"quantity": "activation energy of that mover's dilute flux in the easiest direction less the perfect crystal's, in eV (with the segregation energy counted)", "methods_and_checks": ["r²SCAN forms and saddles in the DFT code, from a learned potential's search, with the other methods as single points on those structures, scaled to their own lattices. They're at 0 K, with one defect in a small periodic cell. Each migration barrier counts from the lowest state in its own cell, so a boundary that binds the mover can have a higher one than the crystal and still carry more. A migration barrier leaves out the cost of forming the defect. Antisites weren't sought beside a guest, while one of the host's own defects stands for any small group that was found with that atom less or more. Too few measurements could be compared to pass or fail our migration barriers in conducting compounds. The mean error of r²SCAN was 1.56 eV for 3 loosely measured activation energies of guests in films of TiN (205% of their size, with all of ours too high). Such measurements disagree widely, and a film may have open gaps between its grains."], "members": [{"member": "(011) twin boundary", "note": "For O as an interstitial, at the boundary: its lowest form also has Ni of the clean cell over 0.7 Å from any site, as when the guest pushes an atom aside or takes its place. Its routes don't pass that form, so its barriers assume equilibrium between the forms, and leaving it may take more. For O as an interstitial, in the perfect crystal: its lowest form also has Ni of the clean cell over 0.7 Å from any site, as when the guest pushes an atom aside or takes its place. Its routes don't pass that form, so its barriers assume equilibrium between the forms, and leaving it may take more.", "r²SCAN": 0.09, "PBEsol": 0.09, "RPBE": 0.07}, {"member": "(101) twin boundary", "note": "For O as an interstitial, at the boundary: its lowest form also has Ni and Si of the clean cell over 0.7 Å from any site, as when the guest pushes an atom aside or takes its place. For O as an interstitial, in the perfect crystal: its lowest form also has Ni of the clean cell over 0.7 Å from any site, as when the guest pushes an atom aside or takes its place. Its routes don't pass that form, so its barriers assume equilibrium between the forms, and leaving it may take more.", "r²SCAN": -1.01, "PBEsol": -0.89, "RPBE": -0.89}, {"member": "(110) twin boundary", "note": "For O as an interstitial, at the boundary: at its highest point in either direction the two sides have sheared by 0.4 Å, which one defect couldn't do to a wide boundary, so that barrier may depend on the cell's width. For O as an interstitial, at the boundary: its lowest form also has Ni of the clean cell over 0.7 Å from any site, as when the guest pushes an atom aside or takes its place. The relaxed hops of its routes don't pass that form, so its barriers assume equilibrium between the forms, and leaving it may take more. For O as an interstitial, in the perfect crystal: its lowest form also has Ni of the clean cell over 0.7 Å from any site, as when the guest pushes an atom aside or takes its place. Its routes don't pass that form, so its barriers assume equilibrium between the forms, and leaving it may take more.", "r²SCAN": -0.12, "PBEsol": -0.09, "RPBE": -0.13}, {"member": "(111) twin boundary", "note": "For O as an interstitial, in the perfect crystal: its lowest form also has Ni of the clean cell over 0.7 Å from any site, as when the guest pushes an atom aside or takes its place. Its routes don't pass that form, so its barriers assume equilibrium between the forms, and leaving it may take more.", "r²SCAN": -0.46, "PBEsol": -0.54, "RPBE": -0.42}], "agreement": {"margin": 0.05, "all methods": {"on_each_member's_sign": {"agree": 4, "disagree": 0}, "on_each_pair's_order": {"agree": 6, "disagree": 0}}, "PBEsol against r²SCAN": {"on_each_member's_sign": {"agree": 4, "disagree": 0}, "on_each_pair's_order": {"agree": 6, "disagree": 0}, "mean_difference": 0.0175, "mean_absolute_difference_as_percent_of_the_mean_size": 13.7, "mean_absolute_difference_in_changes_between_members_as_percent_of_their_mean_size": 17.3}, "RPBE against r²SCAN": {"on_each_member's_sign": {"agree": 4, "disagree": 0}, "on_each_pair's_order": {"agree": 6, "disagree": 0}, "mean_difference": 0.0325, "mean_absolute_difference_as_percent_of_the_mean_size": 11.3, "mean_absolute_difference_in_changes_between_members_as_percent_of_their_mean_size": 12.9}}}]}